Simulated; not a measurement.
{"material": "amorphous Si₅₅Al₃₇Ti₈ oxide", "family": "silicate, aluminate and oxynitride glasses", "design": {"Al": 37, "Mg": 0, "Sr": 0, "La": 0, "Y": 0, "Sc": 0, "Ta": 0, "Ti": 8, "nitrogen": 0}, "nominal_atomic_percent": {"Si": 19.54, "Al": 13.14, "Ti": 2.84, "O": 64.48}, "method": "One small cell of this glass, which a learned potential quenched from the melt. r²SCAN in the DFT code relaxed the atoms without spin, in a cell whose volume the potential had set, and HSE06 was run on the result. A gap lies between a cell's highest filled and lowest empty levels at Γ, so tail and defect states count. The formation energy is from the elements' crystals and O₂ and N₂ molecules, with no correction. The quench is many orders of magnitude faster than any real melt's, and the glass has no hydrogen or pores, so a deposited film may be denser or lighter. This composition may crystallise or unmix when it is really melted.", "check_against_measurements": "None of these values has been checked against measurements.", "atoms_in_the_cell": {"Al": 10, "O": 51, "Si": 15, "Ti": 3}, "shows_crystalline_order": false, "formation_energy_ev_per_atom": -2.988, "r2scan_gap_ev": 3.378, "hse06_gap_ev": 4.808, "relaxation": {"converged": true, "steps": 5, "energy_change_ev": -0.097, "largest_force_left_ev_per_angstrom": 0.057}, "structure_from_the_learned_potential": {"cubic_cell_side_angstrom": 10.316, "positions_angstrom": {"Al": [[7.192, 9.489, 9.574], [3.796, 7.735, 9.568], [2.063, 9.124, 4.765], [3.508, 7.246, 2.574], [6.582, 0.503, 3.938], [10.277, 10.03, 0.393], [5.452, 9.744, 6.139], [5.758, 6.839, 0.877], [1.31, 4.905, 3.074], [9.903, 7.677, 5.873]], "O": [[5.099, 4.033, 2.655], [1.122, 3.542, 2.012], [0.532, 8.175, 4.396], [0.112, 1.444, 0.645], [0.435, 9.394, 9.156], [7.023, 0.214, 5.677], [9.118, 3.853, 4.706], [8.521, 9.77, 0.6], [5.212, 2.651, 0.553], [3.118, 4.68, 6.959], [0.77, 9.017, 1.602], [4.891, 0.242, 4.562], [3.237, 8.296, 3.854], [1.121, 4.74, 8.772], [2.208, 4.625, 4.494], [7.46, 9.596, 3.146], [8.886, 7.641, 2.172], [5.62, 8.09, 6.706], [9.541, 4.454, 7.168], [3.49, 4.316, 9.604], [7.288, 3.328, 6.539], [3.862, 1.739, 2.718], [9.475, 1.87, 6.429], [0.233, 6.896, 7.429], [7.228, 5.274, 3.664], [5.49, 10.021, 9.562], [6.947, 5.565, 0.71], [9.205, 5.809, 9.507], [7.5, 8.069, 8.542], [6.474, 1.825, 2.84], [3.742, 2.626, 5.243], [5.305, 3.265, 8.205], [6.545, 5.658, 7.472], [2.239, 0.515, 4.489], [6.638, 8.349, 0.907], [10.012, 5.633, 3.194], [9.028, 3.793, 0.894], [9.425, 9.205, 6.488], [7.582, 3.844, 9.123], [3.12, 9.24, 9.007], [1.917, 8.846, 6.495], [2.639, 6.745, 8.681], [7.916, 0.423, 8.515], [5.173, 6.522, 2.712], [3.537, 1.593, 9.247], [3.993, 7.515, 0.92], [1.928, 6.405, 2.333], [8.786, 6.519, 5.311], [4.81, 5.069, 4.985], [5.316, 6.99, 9.231], [4.434, 0.298, 7.182]], "Si": [[2.654, 5.092, 8.446], [5.634, 5.213, 3.582], [5.195, 2.518, 2.162], [3.454, 4.231, 5.412], [4.201, 0.183, 8.749], [7.879, 8.837, 1.822], [8.889, 3.342, 6.217], [3.609, 1.301, 4.28], [6.305, 7.22, 7.904], [6.645, 4.072, 7.829], [10.298, 2.897, 1.162], [10.125, 5.5, 8.215], [8.742, 5.369, 4.207], [4.395, 2.951, 9.514], [8.128, 4.825, 10.273]], "Ti": [[1.467, 8.412, 8.117], [0.352, 7.617, 2.61], [8.516, 0.347, 6.866]]}}, "structure_relaxed_by_dft": {"cubic_cell_side_angstrom": 10.316, "positions_angstrom": {"Al": [[7.209, 9.45, 9.549], [3.817, 7.724, 9.569], [2.04, 9.159, 4.765], [3.503, 7.267, 2.586], [6.573, 0.502, 3.939], [10.295, 10.046, 0.356], [5.448, 9.733, 6.138], [5.763, 6.833, 0.881], [1.311, 4.924, 3.074], [9.863, 7.701, 5.872]], "O": [[5.061, 4.049, 2.673], [1.155, 3.558, 1.987], [0.516, 8.204, 4.404], [0.144, 1.471, 0.61], [0.456, 9.432, 9.113], [7.026, 0.19, 5.669], [9.103, 3.86, 4.709], [8.546, 9.756, 0.589], [5.216, 2.658, 0.568], [3.113, 4.667, 6.963], [0.758, 9.041, 1.605], [4.876, 0.224, 4.555], [3.212, 8.317, 3.862], [1.098, 4.723, 8.758], [2.218, 4.637, 4.488], [7.467, 9.61, 3.13], [8.897, 7.642, 2.204], [5.608, 8.085, 6.732], [9.485, 4.48, 7.167], [3.458, 4.272, 9.61], [7.272, 3.302, 6.541], [3.851, 1.75, 2.727], [9.479, 1.875, 6.411], [0.237, 6.899, 7.421], [7.224, 5.268, 3.663], [5.502, 9.973, 9.543], [6.958, 5.553, 0.719], [9.198, 5.811, 9.507], [7.524, 8.021, 8.538], [6.472, 1.848, 2.865], [3.76, 2.635, 5.236], [5.301, 3.255, 8.219], [6.554, 5.64, 7.474], [2.224, 0.545, 4.505], [6.664, 8.332, 0.909], [10.01, 5.641, 3.201], [9.055, 3.809, 0.893], [9.455, 9.226, 6.512], [7.589, 3.826, 9.121], [3.121, 9.213, 8.996], [1.927, 8.875, 6.511], [2.645, 6.724, 8.696], [7.9, 0.394, 8.48], [5.172, 6.541, 2.738], [3.557, 1.561, 9.266], [4.008, 7.512, 0.927], [1.916, 6.43, 2.338], [8.763, 6.525, 5.315], [4.81, 5.087, 5.002], [5.328, 6.963, 9.242], [4.428, 0.291, 7.177]], "Si": [[2.641, 5.071, 8.451], [5.625, 5.224, 3.6], [5.183, 2.527, 2.186], [3.46, 4.23, 5.413], [4.209, 0.157, 8.743], [7.892, 8.841, 1.819], [8.87, 3.336, 6.215], [3.602, 1.303, 4.285], [6.309, 7.201, 7.903], [6.643, 4.056, 7.829], [0.024, 2.927, 1.125], [10.107, 5.508, 8.201], [8.739, 5.375, 4.209], [4.396, 2.927, 9.521], [8.13, 4.819, 10.264]], "Ti": [[1.474, 8.397, 8.105], [0.357, 7.64, 2.618], [8.513, 0.355, 6.85]]}}, "run_times": ["a learned potential's quench at 7 K/ps in LAMMPS, 4 melts to a run, 4 runs (397 to 402 atoms): 3,789 to 4,974 s each on 4 vCPUs (AMD EPYC).", "a learned potential's quench of 6 small cells in LAMMPS (79 atoms): 190 s on 4 vCPUs (AMD EPYC).", "r²SCAN relaxation, 6 runs (76 to 79 atoms): 24 to 47 s each on 16 vCPUs (AMD EPYC, Intel Xeon).", "r²SCAN single point, 6 runs (76 to 79 atoms): 6 to 28 s each on 16 vCPUs (AMD EPYC, Intel Xeon).", "HSE06 single point, 6 runs (76 to 79 atoms): 12 to 26 s each on 16 vCPUs (AMD EPYC, Intel Xeon)."]}